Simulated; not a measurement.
{"material": "amorphous Si₅₉Ta₄₁ oxynitride with 20% N", "family": "silicate, aluminate and oxynitride glasses", "design": {"Al": 0, "Mg": 0, "Sr": 0, "La": 0, "Y": 0, "Sc": 0, "Ta": 41, "Ti": 0, "nitrogen": 20}, "nominal_atomic_percent": {"Si": 19.64, "Ta": 13.65, "O": 53.37, "N": 13.34}, "method": "One small cell of this glass, which a learned potential quenched from the melt. r²SCAN in the DFT code relaxed the atoms without spin, in a cell whose volume the potential had set, and HSE06 was run on the result. A gap lies between a cell's highest filled and lowest empty levels at Γ, so tail and defect states count. The formation energy is from the elements' crystals and O₂ and N₂ molecules, with no correction. The quench is many orders of magnitude faster than any real melt's, and the glass has no hydrogen or pores, so a deposited film may be denser or lighter. This composition may crystallise, unmix or lose nitrogen when it is really melted.", "check_against_measurements": "None of these values has been checked against measurements.", "atoms_in_the_cell": {"N": 11, "O": 43, "Si": 16, "Ta": 11}, "shows_crystalline_order": false, "formation_energy_ev_per_atom": -2.492, "r2scan_gap_ev": 2.954, "hse06_gap_ev": 3.797, "relaxation": {"converged": true, "steps": 11, "energy_change_ev": -0.365, "largest_force_left_ev_per_angstrom": 0.029}, "structure_from_the_learned_potential": {"cubic_cell_side_angstrom": 10.651, "positions_angstrom": {"N": [[3.402, 9.124, 3.95], [6.781, 0.791, 1.348], [5.497, 6.222, 0.679], [2.83, 0.424, 1.176], [2.463, 3.363, 1.601], [1.342, 0.712, 3.358], [1.853, 7.49, 8.88], [5.219, 9.272, 6.038], [4.523, 1.488, 9.894], [4.79, 7.902, 8.542], [10.351, 7.161, 2.541]], "O": [[7.924, 5.385, 8.674], [4.068, 4.125, 9.795], [2.102, 2.208, 5.591], [6.691, 9.734, 8.311], [3.988, 2.757, 7.424], [10.29, 2.291, 4.826], [8.817, 0.197, 7.284], [7.014, 7.382, 7.089], [0.44, 1.437, 0.049], [0.133, 9.207, 7.789], [2.828, 8.447, 6.711], [8.713, 0.849, 3.251], [0.384, 8.086, 5.205], [7.308, 1.546, 9.101], [7.443, 8.103, 10.553], [9.769, 5.27, 4.389], [1.252, 5.943, 6.146], [4.479, 1.364, 5.186], [10.299, 2.728, 2.279], [8.0, 9.149, 2.402], [10.057, 3.4, 9.349], [3.911, 4.07, 5.118], [6.375, 10.619, 3.976], [2.224, 5.743, 3.665], [4.201, 6.767, 5.089], [8.121, 3.347, 3.868], [6.532, 0.965, 6.536], [2.043, 2.755, 9.162], [8.266, 5.921, 1.057], [1.852, 8.492, 1.395], [5.464, 3.461, 1.278], [0.476, 0.086, 5.813], [7.186, 5.647, 3.472], [10.161, 8.437, 0.128], [10.492, 5.853, 10.378], [3.058, 9.935, 9.137], [9.587, 6.764, 7.362], [4.755, 9.465, 0.385], [4.565, 5.204, 2.816], [7.654, 3.663, 0.382], [7.821, 5.125, 6.037], [2.477, 6.054, 0.65], [0.31, 1.232, 8.087]], "Si": [[3.643, 2.616, 5.833], [0.942, 1.321, 4.911], [5.632, 0.216, 5.393], [3.661, 2.741, 9.02], [7.357, 0.507, 7.847], [8.212, 4.865, 4.482], [0.545, 2.215, 9.3], [9.342, 2.296, 3.518], [5.955, 8.569, 7.423], [3.158, 8.476, 8.368], [3.763, 0.035, 10.452], [7.415, 0.022, 2.72], [10.4, 0.001, 7.244], [3.739, 5.439, 4.233], [3.886, 8.373, 5.355], [8.08, 6.189, 7.242]], "Ta": [[3.678, 4.649, 0.978], [0.682, 7.479, 7.062], [8.979, 4.765, 10.087], [5.644, 7.917, 10.394], [8.946, 7.821, 1.406], [0.532, 6.494, 4.159], [6.556, 5.044, 1.728], [2.359, 9.827, 2.602], [1.354, 1.866, 1.676], [1.135, 7.289, 0.029], [6.344, 2.01, 0.109]]}}, "structure_relaxed_by_dft": {"cubic_cell_side_angstrom": 10.651, "positions_angstrom": {"N": [[3.272, 9.08, 3.985], [6.733, 0.797, 1.249], [5.546, 6.184, 0.682], [2.811, 0.385, 1.26], [2.548, 3.324, 1.654], [1.221, 0.686, 3.351], [1.87, 7.482, 8.895], [5.234, 9.282, 6.002], [4.474, 1.454, 9.948], [4.833, 7.976, 8.562], [10.339, 7.234, 2.61]], "O": [[7.958, 5.353, 8.647], [4.171, 4.058, 9.841], [2.06, 2.242, 5.557], [6.743, 9.803, 8.232], [3.941, 2.697, 7.446], [10.215, 2.276, 4.84], [8.869, 0.379, 7.29], [7.041, 7.412, 7.133], [0.463, 1.426, 0.113], [0.021, 9.14, 7.743], [2.829, 8.436, 6.743], [8.647, 0.961, 3.144], [0.454, 8.062, 5.218], [7.216, 1.649, 9.009], [7.386, 8.149, 10.514], [9.778, 5.293, 4.463], [1.264, 5.913, 6.149], [4.428, 1.345, 5.183], [10.349, 2.823, 2.319], [8.01, 9.221, 2.341], [10.012, 3.287, 9.328], [3.908, 4.063, 5.157], [6.324, 0.004, 3.89], [2.238, 5.717, 3.682], [4.201, 6.758, 5.124], [8.109, 3.44, 3.807], [6.579, 0.981, 6.424], [2.032, 2.823, 9.222], [8.328, 5.93, 0.984], [1.83, 8.456, 1.298], [5.519, 3.462, 1.366], [0.495, 0.093, 5.848], [7.267, 5.772, 3.412], [10.121, 8.313, 0.107], [10.555, 5.739, 10.317], [3.033, 9.925, 9.197], [9.598, 6.692, 7.286], [4.737, 9.416, 0.432], [4.589, 5.197, 2.863], [7.677, 3.688, 0.398], [7.734, 5.169, 5.993], [2.527, 6.004, 0.639], [0.476, 1.109, 8.178]], "Si": [[3.611, 2.603, 5.843], [0.887, 1.329, 4.918], [5.626, 0.238, 5.338], [3.646, 2.725, 9.053], [7.367, 0.594, 7.786], [8.206, 4.941, 4.455], [0.569, 2.17, 9.338], [9.322, 2.375, 3.497], [5.987, 8.62, 7.416], [3.172, 8.49, 8.395], [3.747, 10.645, 10.529], [7.388, 0.068, 2.651], [10.42, 10.634, 7.28], [3.749, 5.426, 4.264], [3.882, 8.37, 5.363], [8.074, 6.184, 7.22]], "Ta": [[3.724, 4.604, 1.038], [0.699, 7.416, 7.066], [9.01, 4.711, 10.053], [5.634, 7.896, 10.41], [8.966, 7.814, 1.443], [0.564, 6.477, 4.191], [6.629, 5.046, 1.708], [2.234, 9.78, 2.635], [1.349, 1.884, 1.723], [1.166, 7.208, 0.025], [6.284, 2.046, 0.056]]}}, "run_times": ["a learned potential's quench at 7 K/ps in LAMMPS, 4 melts to a run, 4 runs (399 to 400 atoms): 3,882 to 4,026 s each on 4 vCPUs (AMD EPYC).", "a learned potential's quench of 6 small cells in LAMMPS (81 atoms): 193 s on 4 vCPUs (AMD EPYC).", "r²SCAN relaxation, 6 runs (81 atoms): 51 to 97 s each on 16 vCPUs (Intel Xeon).", "r²SCAN single point, 6 runs (81 atoms): 6 to 15 s each on 16 vCPUs (AMD EPYC, Intel Xeon).", "HSE06 single point, 6 runs (81 atoms): 17 to 37 s each on 16 vCPUs (Intel Xeon)."]}